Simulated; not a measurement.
{"formula": "YMnC2", "space_group": "P6_3/mmc", "property": "magnetocrystalline anisotropy and orbital moments", "method": {"name": "r²SCAN with spin–orbit coupling, in the projected form, by second variation, summed by tetrahedra", "program": "dft", "known_error": "On 20 ferromagnetic metals in our tests, given their measured structures and orders, it had the measured easy direction for 16 and the anisotropy constant within a factor of two for 10, but another order can reverse its sign. r²SCAN has no unique form for spins that can tilt. On 60 random magnets with small cells, in the DFT code but with smearing, older PAW data and coarser k-meshes, the spin–orbit part in its multicollinear form, which we trust less, differed from the projected form's by a median of 21%, and had the other sign for 6. In the projected form, second variation came within 10% of self-consistent runs for 56 of the 58 of those that had both."}, "notes": ["The anisotropy is for 0 K, and includes the dipolar energy. We haven't tested the orbital moments against measurements.", "The remaining notes are on the crystal's structure and ground state.", "r²SCAN can give a metal moments that are too large, or that the real one lacks, and can choose the wrong order."], "caution": "The crystal's structure or ground state is in some doubt; see the notes after the results.", "values": {"anisotropy_constant_MJ_per_m3": -0.99, "anisotropy_energy_meV_per_magnetic_atom": -0.31, "easy_plane_at_right_angles_to": "c", "direction_is_clear_of_the_k_point_error": true, "orbital_moments_μB": {"spins along c": {"Y": 0.0, "Mn": 0.0, "C": -0.002}, "spins along a": {"Y": -0.003, "Mn": 0.006, "C": -0.001}}}, "structure": {"cell": {"a": 3.492, "c": 9.368}, "sites": [["Y", "2a", 0, 0, 0], ["Mn", "2c", "1/3", "2/3", 0.25], ["C", "4f", "1/3", "2/3", 0.6722]], "relaxed_in": "r²SCAN", "starting_structure": "a guess, made by putting other elements into a known structure and scaling its cell"}, "ground_state": {"method": "r²SCAN", "program": "dft", "energy_above_hull_meV_per_atom": 38, "magnetic_order": "antiferromagnetic"}, "notes_on_the_results": {"notes": ["In the calculated order, spins are parallel out to 3.49 Å, and opposed in half of the Mn–Mn pairs at 5.10 Å and in none at 6.05 Å. The real crystal's pattern can be another.", "Spin–orbit coupling is added to the collinear state by second variation. In r²SCAN the spin moments within atomic spheres are Y ±0.06 and 0.00; Mn ±2.94; C ±0.05 μB.", "The spins lie in the plane at right angles to c. Along c they cost 0.306 meV per magnetic atom more, so K = −0.99 MJ/m³.", "In meV per magnetic atom, the energy along a less that along c is made of −0.205 from spin–orbit coupling in second variation with smearing, +0.001 from removing the smearing and −0.102 from the dipolar fields between the atoms (without a sample's shape). Half the change in each element's spin–orbit energy is Y +0.013, Mn −0.216, C +0.000. That splits what two elements cause together equally between them, and would add up to the first part if second order were exact.", "Orbital moments are means over a site's atoms, projected on orthogonalised (Löwdin) atomic orbitals, in second variation, and positive where parallel to the atom's spin.", "The dipolar part is summed over the spin density of the run without spin–orbit coupling. It leaves out each atom's field on itself, taking an atom to be all the points that lie nearest to it. With touching spheres as the atoms, it would be −0.098 meV per magnetic atom, in place of −0.102.", "In its projected form, r²SCAN sees the spin density only along the direction that is being tested, so a tilt of the spins away from that direction has no exchange field.", "The finest k-mesh has 1,936 points. The directions' energies are summed on it by tetrahedra, which have no smearing but converge more slowly with the k-mesh. The density, the spin and orbital moments and the elements' shares have a Gaussian smearing of 0.1 eV. The PAW data and the cutoff, of 528 eV, are the defaults of the DFT code.", "The remaining notes are on the crystal's structure and ground state.", "The crystal lies 38 meV per atom above another structure of this formula, one built by analogy with a form of YNiC₂, in space group Amm2."]}, "run_times": {"this_property": ["r²SCAN single point (16 atoms, 242 k-points, spin-polarised): 24 s on 4 vCPUs (Intel Xeon).", "NumPy and SciPy, dipolar sum over the spin density: 10 s on 4 vCPUs (Intel Xeon).", "r²SCAN single point with force-theorem magnetic anisotropy, continued from the converged state, 2 runs (16 atoms, 242 k-points, spin-polarised): 66 s and 3.7 min (1,936-point k-mesh for the non-self-consistent bands) on 4 vCPUs (Intel Xeon).", "Together these used 22 vCPU-minutes."]}}